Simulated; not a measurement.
{"formula": "Bi(AsF6)F2", "space_group": "P2_1/m", "property": "band gap", "method": {"name": "HSE06, without phonons or spin–orbit coupling, but for the values that name the coupling", "program": "dft", "known_error": "In our tests on 56 compounds of Tl, Pb or Bi, HSE06 without spin–orbit coupling missed the measured gap by 0.5 eV on average, and was usually too wide."}, "notes": ["The change that spin–orbit coupling makes to the gap is from HSE06 made self-consistent with it.", "In our tests on 16 gaps under 4 eV, HSE06 with the coupling was 0.2 eV narrower than measured on average, and it can be 1 eV narrower in an ionic crystal.", "Coordinates of k are in the reciprocal axes of the conventional cell."], "values": {"band_gap_eV": 6.15, "gap_type": "indirect", "valence_top_at": "Γ", "conduction_bottom_at": "zone-boundary point k = (0, 0, 0.5)", "least_direct_gap_eV": 6.28, "least_direct_gap_at": "zone-boundary point k = (0, 0, 0.5)", "band_gap_with_spin_orbit_eV": 5.66, "least_direct_gap_with_spin_orbit_eV": 5.79}, "structure": {"cell": {"a": 6.551, "b": 6.007, "c": 7.313, "beta": 109.21}, "sites": [["Bi", "2e", 0.0886, 0.25, 0.4008], ["As", "2e", 0.6837, 0.25, 0.8147], ["F", "2e", 0.4809, 0.25, 0.91], ["F", "2e", 0.5051, 0.25, 0.575], ["F", "2e", 0.8786, 0.25, 0.048], ["F", "2e", 0.9002, 0.25, 0.7224], ["F", "4f", 0.1824, 0.5163, 0.626], ["F", "4f", 0.3067, 0.0383, 0.1907]], "relaxed_in": "r²SCAN+rVV10", "starting_structure": "a guess, made by putting other elements into another crystal's structure, and relaxing or resizing it with learned potentials"}, "ground_state": {"method": "r²SCAN+rVV10", "program": "dft", "energy_above_hull_meV_per_atom": 0, "band_gap_eV": 5.16, "band_gap_with_spin_orbit_eV": 4.74, "magnetic_order": "none"}, "run_times": {"this_property": ["HSE06 single point with band energies (20 atoms, 3×3×3 k-mesh, bands at 7 k-points): 30 s on 16 vCPUs (AMD EPYC).", "HSE06 single point (20 atoms, 18 k-points): 12 s on 16 vCPUs (AMD EPYC).", "HSE06+SOC single point (20 atoms, 18 k-points): 85 s on 16 vCPUs (AMD EPYC).", "Together these used 34 vCPU-minutes."]}}